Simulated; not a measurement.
{"formula": "Fr3PtO4", "space_group": "I4/mmm", "property": "magnetic ground state among collinear orders", "method": {"name": "r²SCAN", "program": "dft", "known_error": "On insulators without a U in our tests, it told rightly whether a magnet has a net moment or is an antiferromagnet in 124 of 135, missed measured ordered moments by 0.4 μB on average, and gave an order to 9 of 22 that really have none."}, "notes": ["The moments are spins alone, and a site's is that within a sphere whose radius is about 0.4 of its atom's shortest bond.", "The values with spin–orbit coupling rest on a further run, with no atom moved and the spins started along c. All the others leave it out.", "Nearly all the compounds of Fr from which the hull is built are copies of like elements' compounds, so a missing competing phase is likelier than usual.", "The magnetic orders were compared without spin–orbit coupling, which is strong on Pt, and can change which is lowest."], "caution": "Some of these results are doubtful; see the notes after them.", "structure": {"cell": {"a": 6.982, "c": 8.053}, "sites": [["Fr", "2a", 0, 0, 0], ["Fr", "4d", 0, 0.5, 0.25], ["Pt", "2b", 0, 0, 0.5], ["O", "8h", 0.3087, 0.3087, 0]], "relaxed_in": "r²SCAN", "starting_structure": "a guess, made by putting other elements into another crystal's structure, with its cell estimated from like compounds, by learned potentials and a fit to DFT's volumes"}, "values": {"magnetic_order": "antiferromagnetic", "kind_of_order_is_decided_in_this_method": true, "net_moment_μB_per_formula_unit": 0.0, "site_moments_μB": {"Pt": [0.84, -0.84], "O": [0.39, -0.39]}, "with_spin_orbit": {"sizes_of_spin_moments_μB": {"Pt": 0.8, "O": 0.38}}, "without_it_on_the_same_k_points": {"sizes_of_spin_moments_μB": {"Pt": 0.84, "O": 0.39}}, "list_of_orders": [{"order": "the ground state's order (spins opposed in all of the Pt–Pt pairs at 6.37 Å and none at 6.98 Å)", "energy_meV_per_magnetic_atom": -19.5}, {"order": "spins opposed in half of the Pt–Pt pairs at 6.37 Å and half at 6.98 Å", "energy_meV_per_magnetic_atom": -10.3}, {"order": "spins opposed in half of the Pt–Pt pairs at 6.37 Å and all at 6.98 Å", "energy_meV_per_magnetic_atom": -10.0}, {"order": "parallel spins", "energy_meV_per_magnetic_atom": 0}]}, "ground_state": {"method": "r²SCAN", "program": "dft", "energy_above_hull_meV_per_atom": 0}, "notes_on_the_results": {"notes": ["By their coarse meshes of k-points, the list's energies can be several meV off.", "Spins are opposed in all of the Pt–Pt pairs at 6.37 Å and in none at 6.98 Å. The spins form alternating (001) layers, 4.0 Å apart. With its spins parallel, the net moment is 3.00 μB per formula unit, which counts the spin outside the spheres too.", "This is the lowest state found from five collinear starts. The list's distances and energies, per Pt, are from rougher runs with fewer k-points, on the structure relaxed from parallel spins. With the full k-points, and relaxed only where that promised a gain, this state lies 19.4 meV per Pt below parallel spins. Relaxing this order promised next to no gain, so its structure is the one to which the parallel start relaxed. The list leaves out the state without moments, which lies at +720.", "Without a U, the gap in r²SCAN of a compound with moments on an open d shell can be several times too narrow."]}}